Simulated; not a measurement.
{"property": "how strain changes a point defect's energies", "host": "4H-SiC", "formula": "SiC", "defect": "B on a site of C paired with Ga on a site of Si", "symbol": "B_C–Ga_Si", "method": "Plane-wave PAW DFT, in a supercell of 400 sites with one k-point at Γ, Gaussian smearing of 0.01 eV and no symmetry, at 0 K and without vibrations, dispersion or spin–orbit coupling. Each charge starts from its own lowest site, structure and spin, which a search of many sites, rebonded shapes and random moves had found in r²SCAN and HSE06, without strain and with an older build. HSE06 relaxed the atoms to 0.005 eV/Å without strain, and to 0.01 at each strain of the series. DD-r²SCAN and r²SCAN each moved the atoms again, without strain. Each method has its own lattice and elastic constants, and its cutoff's middle is 390 eV in HSE06, 450 eV in DD-r²SCAN and 450 eV in r²SCAN. DD-r²SCAN is a dielectric-dependent global hybrid on r²SCAN, whose 15.1% of exact exchange is the inverse of r²SCAN's optical permittivity. G₀W₀ gives only the slope of the host's gap, on r²SCAN's orbitals and lattice and among 6×6×2 k-points. Each relaxed cell was searched for lower electronic states, with an open shell's net spin held. A strained one starts from the unstrained structure and magnetic order, so another form may come lower under strain. Dipoles come from the stress less the perfect supercell's, averaged over the defect's own symmetry. Charged formation energies have Kumagai and Oba's correction, with r²SCAN's static permittivity and its slope in the strain. Their dipoles take the band edge's own slope, in place of the program's estimated offset.", "known_error": "Against measurements, and as a share of their mean size, HSE06 missed the volumes of 12 dopants in Si, Ge, GaAs and diamond by 20% on average, the pressure shifts of 16 levels in Si, Ge, GaAs and InP by 19%, and the traceless dipoles of 6 defects in Si and diamond by 26%, with every clear sign right. Most of those levels' shifts are largely the band's own. No other host was checked, and so no oxide or nitride.", "definitions": "Strain and stress are positive in tension. The conventional cell's a lies along x and its b in the plane of x and y, and tensors are listed as xx, yy, zz, yz, xz and xy. The elastic dipole is minus the formation energy's slope in the strain, with the atoms' chemical potentials fixed. The relaxation volume is that energy's slope in the pressure, where 1 Å³ is 6.24 meV/GPa. It's the crystal's change of volume at a fixed number of sites. An atom's listed neighbours are only its nearest, and may leave out bonds that are over about a tenth longer. A charged defect's values depend on where its electrons go, and have the Fermi level tied to the valence band's top unless they name the conduction band. Where a strain splits either edge, dipoles and slopes take its mean, while the series takes the highest valence state and the lowest conduction one. Under biaxial strain the crystal is a film on the named plane with a free face, and under uniaxial stress a bar along the named direction with free sides, both by linear elasticity. Slopes are for the printed orientation under each equivalent plane or direction. The series takes at each sign the one that lowers the energy most, as if the defect could turn. Each charge is oriented and turned by itself, so the difference of two charges' printed slopes needn't be a level's. The values hold only for the printed form and its copies under the host's symmetry. Any form on an unlike site or along an unlike bond (basal instead of along c, or the reverse) wasn't strained, though it can lie close in energy and have slopes of the other sign.", "notes": ["At the charge -2: In the search this pair lay above its separated parts at every Fermi level, so it isn't bound, and would last only while they can't move."], "host_crystal": {"space_group": "P6_3mc", "a_b_c_Å": {"HSE06": [3.073, 3.073, 10.056], "DD-r²SCAN": [3.069, 3.069, 10.048], "r²SCAN": [3.078, 3.078, 10.077]}, "volume_per_atom_Å3": {"HSE06": 10.28, "DD-r²SCAN": 10.25, "r²SCAN": 10.33}, "bulk_modulus_GPa": {"HSE06": 233, "DD-r²SCAN": 235, "r²SCAN": 227}, "elastic_constants_in_HSE06_GPa": {"C11": 528, "C12": 115, "C13": 58, "C33": 577, "C44": 171, "C66": 207}, "band_gap_eV": {"HSE06": 3.15, "DD-r²SCAN": 3.51, "r²SCAN": 2.61}, "gap_under_pressure_meV_per_GPa": {"HSE06": 2.4, "DD-r²SCAN": 3.0, "r²SCAN": 2.2, "G₀W₀": 4.4}, "dipole_to_add_per_unit_charge_for_the_conduction_band_in_HSE06_eV": [-2.6, -2.6, 6.7, 0.0, 0.0, 0.0]}, "states": [{"charge": 0, "net_spin_μB": 0, "structure_in_HSE06": {"point_group_within_0.1_Å": "m", "in_words": "One Ga has 3 C at 1.95 Å, and lies 0.19 Å from a site of Si, which in the perfect crystal has 4 neighbours at a mean 1.89 Å. One B has 3 Si at 1.92 Å, and lies 0.29 Å from a site of C, which in the perfect crystal has 4 neighbours at a mean 1.88 Å.", "nearest_atoms_Å": ["Ga 0.00 1.11 0.40", "B 0.00 -1.11 -0.40", "Si 1.64 -1.73 0.39", "Si -1.64 -1.73 0.39", "Si 0.00 -0.80 -2.30", "C 1.64 1.84 -0.35", "C 0.00 0.92 2.34", "C -1.64 1.84 -0.35"]}, "Bader_charges_and_volumes_in_HSE06": "Ga +1.24 e and 10.5 Å³; B -2.06 e and 16.2 Å³; the perfect host's C -2.87 e and 16.3 Å³; the perfect host's Si +2.87 e and 4.3 Å³", "elastic_dipole_eV": {"HSE06": [17.1, 4.9, 17.2, -3.4, 0.0, 0.0], "DD-r²SCAN": [17.2, 4.6, 17.4, -3.5, 0.0, 0.0], "r²SCAN": [16.7, 3.5, 16.9, -3.4, 0.0, 0.0]}, "relaxation_volume_Å3": {"HSE06": 9.0, "DD-r²SCAN": 8.9, "r²SCAN": 8.7}, "slopes_of_the_formation_energy": {"meV_per_%_of_biaxial_strain": {"(0 0 1)": {"HSE06": -185, "DD-r²SCAN": -187, "r²SCAN": -172}}, "meV_per_%_of_strain_under_uniaxial_stress": {"[1 0 0]": {"HSE06": -147, "DD-r²SCAN": -150, "r²SCAN": -148}, "[1 1 0], [0 1 0]": {"HSE06": -36, "DD-r²SCAN": -37, "r²SCAN": -29}}}}, {"charge": -1, "net_spin_μB": 1, "structure_in_HSE06": {"point_group_within_0.04_Å": "m", "in_words": "One Ga has 3 C at 1.98 Å and 1 B at 2.12 Å, and lies on a site of Si, which in the perfect crystal has 4 neighbours at a mean 1.89 Å. One B has 3 Si at 1.91 Å and 1 Ga at 2.12 Å, and lies 0.15 Å from a site of C, which in the perfect crystal has 4 neighbours at a mean 1.88 Å. The largest moments, in μB, are 0.29 on B and 0.17 on Ga.", "nearest_atoms_Å": ["Ga 0.00 1.00 0.36", "B 0.00 -1.00 -0.36", "Si 1.60 -1.76 0.36", "Si -1.60 -1.76 0.36", "Si 0.00 -0.84 -2.26", "C 1.64 1.85 -0.35", "C -1.64 1.85 -0.35", "C 0.00 0.91 2.34"]}, "Bader_charges_and_volumes_in_HSE06": "Ga +1.20 e and 10.3 Å³; B -2.30 e and 16.1 Å³", "elastic_dipole_eV": {"HSE06": [14.3, 6.9, 18.3, -2.2, 0.0, 0.0], "DD-r²SCAN": [14.3, 6.9, 18.5, -2.3, 0.0, 0.0], "r²SCAN": [13.7, 6.2, 17.9, -2.2, 0.0, 0.0]}, "relaxation_volume_Å3": {"HSE06": 9.1, "DD-r²SCAN": 9.1, "r²SCAN": 8.9}, "relaxation_volume_with_the_Fermi_level_at_the_conduction_band_Å3": {"HSE06": 8.7, "DD-r²SCAN": 8.6, "r²SCAN": 8.6}, "slopes_of_the_formation_energy": {"meV_per_%_of_biaxial_strain": {"(0 0 1)": {"HSE06": -176, "DD-r²SCAN": -179, "r²SCAN": -168}}, "meV_per_%_of_strain_under_uniaxial_stress": {"[1 0 0]": {"HSE06": -114, "DD-r²SCAN": -116, "r²SCAN": -112}, "[1 1 0], [0 1 0]": {"HSE06": -47, "DD-r²SCAN": -49, "r²SCAN": -45}}}}, {"charge": -2, "net_spin_μB": 0, "structure_in_HSE06": {"point_group_within_0.1_Å": "m", "in_words": "One Ga has 1 B at 1.98 Å and 3 C at 2.01 to 2.02 Å, and lies on a site of Si, which in the perfect crystal has 4 neighbours at a mean 1.89 Å. One B has 3 Si at 1.87 to 1.88 Å and 1 Ga at 1.98 Å, and lies on a site of C, which in the perfect crystal has 4 neighbours at a mean 1.88 Å.", "nearest_atoms_Å": ["Ga 0.00 0.94 0.33", "B 0.00 -0.94 -0.33", "Si 1.55 -1.76 0.32", "Si -1.55 -1.76 0.32", "Si 0.00 -0.86 -2.21", "C 1.64 1.88 -0.34", "C -1.64 1.88 -0.34", "C 0.00 0.93 2.35"]}, "Bader_charges_and_volumes_in_HSE06": "Ga +1.13 e and 10.3 Å³; B -2.54 e and 16.0 Å³", "elastic_dipole_eV": {"HSE06": [11.9, 11.0, 19.6, -0.4, 0.0, 0.0], "DD-r²SCAN": [11.9, 11.1, 19.9, -0.4, 0.0, 0.0], "r²SCAN": [11.2, 10.3, 19.2, -0.4, 0.0, 0.0]}, "relaxation_volume_Å3": {"HSE06": 9.8, "DD-r²SCAN": 9.8, "r²SCAN": 9.6}, "relaxation_volume_with_the_Fermi_level_at_the_conduction_band_Å3": {"HSE06": 9.0, "DD-r²SCAN": 8.8, "r²SCAN": 8.9}, "slopes_of_the_formation_energy": {"meV_per_%_of_biaxial_strain": {"(0 0 1)": {"HSE06": -190, "DD-r²SCAN": -194, "r²SCAN": -181}}, "meV_per_%_of_strain_under_uniaxial_stress": {"[1 0 0]": {"HSE06": -80, "DD-r²SCAN": -82, "r²SCAN": -77}, "[1 1 0], [0 1 0]": {"HSE06": -73, "DD-r²SCAN": -75, "r²SCAN": -70}}}}], "levels": [{"transition": "(0/-1)", "above_the_valence_band_eV": {"HSE06": 1.1, "DD-r²SCAN": 1.14, "r²SCAN": 0.72}, "growth_of_its_distance_from_the_valence_band_meV_per_GPa": {"HSE06": 1, "DD-r²SCAN": 1, "r²SCAN": 1}, "growth_of_its_distance_from_the_conduction_band_meV_per_GPa": {"HSE06": 2, "DD-r²SCAN": 2, "r²SCAN": 1}}, {"transition": "(-1/-2)", "above_the_valence_band_eV": {"HSE06": 1.93, "DD-r²SCAN": 2.1, "r²SCAN": 1.59}, "growth_of_its_distance_from_the_valence_band_meV_per_GPa": {"HSE06": 4, "DD-r²SCAN": 5, "r²SCAN": 4}, "growth_of_its_distance_from_the_conduction_band_meV_per_GPa": {"HSE06": -2, "DD-r²SCAN": -1, "r²SCAN": -2}}], "agreement_of_the_methods": "Each of the defect's volumes and slopes has 3 methods. Of the 15 that aren't close to zero, they agree on every sign, and their range is a median 6% of the largest size. They agree on the order of the charges' volumes.", "series_in_HSE06": {"hydrostatic_pressure": {"volume_change_%": [-1.5, 0.0, 1.5], "pressure_GPa": [3.6, 0.0, -3.38], "band_gap_eV": [3.154, 3.146, 3.137], "charge_0": {"change_in_formation_energy_meV": [197, 0, -196], "mean_distance_from_Ga_to_its_3_nearest_C_Å": [1.939, 1.947, 1.956], "mean_distance_from_B_to_its_3_nearest_Si_Å": [1.916, 1.924, 1.933]}, "charge_-1": {"change_in_formation_energy_meV": [199, 0, -197], "mean_distance_from_Ga_to_its_3_nearest_C_Å": [1.97, 1.98, 1.99], "mean_distance_from_B_to_its_3_nearest_Si_Å": [1.898, 1.907, 1.915]}, "charge_-2": {"change_in_formation_energy_meV": [214, 0, -212], "mean_distance_from_Ga_to_its_1_nearest_B_Å": [1.972, 1.982, 1.991], "mean_distance_from_B_to_its_3_nearest_Si_Å": [1.866, 1.875, 1.884]}, "(0/-1)_above_the_valence_band_eV": [1.102, 1.099, 1.098], "(-1/-2)_above_the_valence_band_eV": [1.946, 1.932, 1.917]}, "biaxial_strain_on_(0 0 1)": {"strain_%": [-2.0, -1.0, 0.0, 1.0, 2.0], "stress_GPa": [-13.71, -6.58, 0.0, 6.06, 11.62], "volume_change_per_unit_strain": 1.8, "band_gap_eV": [2.986, 3.073, 3.146, 3.145, 3.042], "rise_of_the_valence_top_beyond_its_mean_slope_meV": [14, 3, 0, 62, 158], "charge_0": {"change_in_formation_energy_meV": [327, 174, 0, -196, -410], "mean_distance_from_Ga_to_its_3_nearest_C_Å": [1.933, 1.94, 1.947, 1.955, 1.963], "mean_distance_from_B_to_its_3_nearest_Si_Å": [1.908, 1.916, 1.924, 1.933, 1.941]}, "charge_-1": {"change_in_formation_energy_meV": [320, 168, 0, -241, -522], "mean_distance_from_Ga_to_its_3_nearest_C_Å": [1.959, 1.97, 1.98, 1.99, 2.001], "mean_distance_from_B_to_its_3_nearest_Si_Å": [1.888, 1.897, 1.907, 1.916, 1.926]}, "charge_-2": {"change_in_formation_energy_meV": [350, 183, 0, -314, -695], "mean_distance_from_Ga_to_its_1_nearest_B_Å": [1.955, 1.968, 1.982, 1.996, 2.01], "mean_distance_from_B_to_its_3_nearest_Si_Å": [1.855, 1.865, 1.875, 1.885, 1.896]}, "(0/-1)_above_the_valence_band_eV": [1.092, 1.093, 1.099, 1.054, 0.987], "(-1/-2)_above_the_valence_band_eV": [1.962, 1.947, 1.932, 1.859, 1.759]}, "uniaxial_stress_along_[1 0 0]_unless_another_is_named": {"strain_%": [-1.0, 0.0, 1.0], "stress_GPa": [-5.12, 0.0, 4.87], "volume_change_per_unit_strain": 0.71, "band_gap_eV": [3.04, 3.146, 3.068], "rise_of_the_valence_top_beyond_its_mean_slope_meV": [55, 0, 50], "charge_0": {"direction": ["[1 1 0]", null, "[1 0 0]"], "change_in_formation_energy_meV": [18, 0, -146], "mean_distance_from_Ga_to_its_3_nearest_C_Å": [1.947, 1.947, 1.953], "mean_distance_from_B_to_its_3_nearest_Si_Å": [1.923, 1.924, 1.931]}, "charge_-1": {"direction": ["[1 1 0]", null, "[1 0 0]"], "change_in_formation_energy_meV": [-16, 0, -163], "mean_distance_from_Ga_to_its_3_nearest_C_Å": [1.977, 1.98, 1.986], "mean_distance_from_B_to_its_3_nearest_Si_Å": [1.904, 1.907, 1.912]}, "charge_-2": {"direction": ["[1 1 0]", null, "[1 0 0]"], "change_in_formation_energy_meV": [-38, 0, -180], "mean_distance_from_Ga_to_its_1_nearest_B_Å": [1.975, 1.982, 1.984], "mean_distance_from_B_to_its_3_nearest_Si_Å": [1.872, 1.875, 1.881]}, "(0/-1)_above_the_valence_band_eV": [1.065, 1.099, 1.082], "(-1/-2)_above_the_valence_band_eV": [1.91, 1.932, 1.915]}}, "run_times": ["HSE06 relaxation and search for lower states of the perfect supercell, in the DFT code (400 atoms): 36 s on one H200.", "HSE06 relaxation and search for lower states, in the DFT code, 3 runs (400 atoms): 35 to 41 s each on one H100.", "HSE06 relaxations and searches for lower states under strain of the perfect supercell, in the DFT code, 3 runs (400 atoms): 63 to 113 s each on one H200.", "HSE06 relaxations and searches for lower states under strain of the perfect supercell, in the DFT code (400 atoms): 61 s on one H100.", "HSE06 relaxations and searches for lower states under strain, in the DFT code, 3 runs (400 atoms): 200 to 240 s each on one H100.", "DD-r²SCAN relaxation and search for lower states of the perfect supercell, in the DFT code (400 atoms): 45 s on one H100.", "DD-r²SCAN relaxation and search for lower states, in the DFT code, 3 runs (400 atoms): 47 to 55 s each on one H100.", "r²SCAN relaxation and search for lower states of the perfect supercell, in the DFT code (400 atoms): 122 s on 16 vCPUs (AMD EPYC).", "r²SCAN relaxation and search for lower states, in the DFT code, 3 runs (400 atoms): 186 to 401 s each on 16 vCPUs (Intel Xeon 6975P-C, Intel Xeon Platinum 8488C)."]}